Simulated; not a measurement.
{"formula": "Fr2HCl", "space_group": "R-3m", "property": "band gap", "method": {"name": "HSE06, without phonons or spin–orbit coupling, but for the values that name the coupling", "program": "dft", "known_error": "In our tests on 150 semiconductors to which it gave 1 to 4 eV, HSE06 missed the measured gap by 0.3 eV on average, and was up to about 1 eV too narrow in ionic ones."}, "notes": ["HSE06's band edges were sought on its k-mesh, at points where the ground state's bands lie at or near their edges, and where its own levels pointed to a narrower gap. So a place that symmetry doesn't fix is usually taken from those bands, and is only rough.", "The change that spin–orbit coupling makes to the gap is from HSE06 made self-consistent with it.", "Coordinates of k are in the reciprocal axes of the conventional cell.", "The remaining notes are on the crystal's structure and ground state.", "Nearly all the compounds of Fr from which the hull is built are copies of like elements' compounds, so a missing competing phase is likelier than usual."], "values": {"band_gap_eV": 3.72, "gap_type": "indirect", "valence_top_at": "near k = (0.29, 0.29, 1.5)", "conduction_bottom_at": "zone-boundary point k = (0, 0, 1.5)", "least_direct_gap_eV": 3.98, "least_direct_gap_at": "zone-boundary point k = (0, 0, 1.5)", "band_gap_with_spin_orbit_eV": 3.69, "least_direct_gap_with_spin_orbit_eV": 3.95}, "structure": {"cell": {"a": 4.742, "c": 23.7}, "sites": [["Fr", "6c", 0, 0, 0.2589], ["H", "3a", 0, 0, 0], ["Cl", "3b", 0, 0, 0.5]], "relaxed_in": "r²SCAN+rVV10", "starting_structure": "a guess, made by putting other elements into another crystal's structure, with its cell estimated from like compounds, by learned potentials and a fit to DFT's volumes"}, "ground_state": {"method": "r²SCAN+rVV10", "program": "dft", "energy_above_hull_meV_per_atom": 30, "band_gap_eV": 3.04, "band_gap_with_spin_orbit_eV": 3.03, "magnetic_order": "none"}, "run_times": {"this_property": ["HSE06 single point with band energies, 2 runs (4 atoms): 6 s (32 k-points, bands at 1 k-point) and 7 s (36 k-points, bands at 3 k-points) on 16 vCPUs (Intel Xeon).", "HSE06+SOC single point with band energies (4 atoms, 36 k-points, bands at 3 k-points): 6.4 min on 16 vCPUs (Intel Xeon).", "Together these used 1.8 vCPU-hours."]}}